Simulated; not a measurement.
{"series": "Thermal ALD from Ru3(CO)12 and Al(C2H5)3", "what_changes": "the film or its face", "about": "These values are gathered from the members' own records, and the series may have further members that aren't given here. A pair of members is compared in the methods that have both. The methods disagree on it if two put it in opposite orders, each by more than any stated margin, and it's otherwise too close to tell if one is within that margin. Signs are counted likewise. A percentage is null where the mean size is within the margin. Agreement between methods doesn't show that they're right.", "quantities": [{"quantity": "the lowest temperature at which the precursor by itself goes on depositing its metal, or a carbide, nitride, oxide or phosphide of it, in K", "methods_and_checks": ["Our own mean-field simulations of thermal ALD on one face of the film, every 25 °C from 50 to 650 °C, with rate constants from plane-wave DFT: rev-vdW-DF2's structures and vibrations, and each functional's single points. Doses are 10 Pa of the precursor for 2 s and 100 Pa of each co-reactant for 10 s. optB88-vdW is close kin to rev-vdW-DF2, and RPBE has no dispersion, which can give a molecule a false barrier to landing. The model has only the film's own surface and buries free carbon only where a quantity says so, so it can miss the decomposition that ends a real window. It assumes that by-products never return, so that an uphill cycle can run, that a dose of Si or B limits itself, and that just one layer of a compound film can react in a cycle, and mixes freely. It also assumes that H and a co-reactant's own species don't crowd the precursor's, though in DFT's layers they do. Many windows rest on that, so a note gives rev-vdW-DF2's value with shared crowding where it differs. Each cycle has its own list of steps, whose choice can change a carbon-bearing precursor's growth hundreds of times, and decide whether there is any. A full layer can jam, since a step's products need their whole size in it, which can give a false lack of growth. Growth can be very sensitive to those sizes: making one residue 7% smaller cut one cycle's a hundredfold, and giving fragments that differ only in H their own sizes, in place of one, moved some onsets by over 200 K, in several functionals alike. Growth counts as the film's where it's near its composition, the precursor doesn't go on depositing with its residues, and no one foreign solid stays favoured, with over one atom a nm² of its foreign elements on the face, through all the doses (in unlimited growth, the precursor's) of the last cycle, or of most of the last ones where they swing. One usually is after some dose, so a real film may be impure. Growth doesn't count as self-limited where a longer dose of the precursor, or of a co-reactant with Al or Zn, was found to raise the deposit steeply, to several layers. All four functionals put every checked deposition from a halide, a carbonyl or RuO4 too far uphill, by about half of its enthalpy's mean size, so a lack of growth, or etching, may be false even where they agree. This model missed our pass mark against published processes (70% of each outcome right, and temperatures within 50 K, better than guessing their median and 75% in order). So did an earlier version, whose cases guided its changes. It ran at its own doses, on flat faces, and is fitted to no case, but wasn't built blind to any. Growth counted, self-limited or not, at any temperature that the paper tried, unless one foreign solid stayed favoured. The figures are rev-vdW-DF2's. Its new cases are too few for a pass. Of 6 processes that grew the metal, it grew it in 3, but all of those are just old cases with one more dose. In 6 that grew an oxide or a nitride, it grew no metal, but nothing else either. For 7 precursors, its temperatures of decomposition were a mean 219 K from the published ones (42% of the absolute temperature; +162 K with its sign), or 120 K (23%; +40 K) if their carbon can become graphite, against 85 K for guessing their median. Many of the published ones are only upper bounds, and one is disputed. On the old cases, which are no test of the changes, it grew the metal in 19 of the 24 that did (RPBE in 4, and rev-vdW-DF2 in 2 if every adsorbate crowds every other), and wrongly in 3 of the 11 that didn't. It was off by 78 K (16%; +58 K) in 18 lowest reported temperatures of growth, against 47 K for guessing, and by 267 K (50%; +255 K) in 8 of decomposition, or 126 K (24%; +37 K) with graphite, against 86 K. Temperatures outside 50 to 650 °C count as those ends, and without graphite 9 of the 15 precursors didn't decompose below 650 °C. Most of the processes that grew the metal burn the ligands of Ru, Rh or Ir, and none confirms the model's growth from a chloride, or of a silicide or an aluminide. The model also missed our pass mark on published processes for Co, Cu, Ni, Pt, W and four nitrides, with no silicide or aluminide among them. They were listed beforehand, but the model was then changed after runs on closely related cycles, and a few weren't calculated. In rev-vdW-DF2 it grew the metal in 13 of 15 that did (7 if every adsorbate crowds every other, and 4 in RPBE), though two of those were only a Cu precursor's own decomposition. The count stayed at 13 until more of nitrogen's steps were added, which made it 14, but that came after these results had been seen, so the gain is no test. It grew the metal in just 2 of 12 more that had been set aside as poorer tests. It grew a conducting nitride in 2 of 10 that did, and only from 450 °C. Of 28 that gave an oxide, another nitride or nothing, it wrongly grew the conductor in 11 (4 with that crowding), and nothing in 14. With O₂ or O₃ as the only co-reactant, all 12 processes of Co, Cu, Ni and W really gave oxides, but it gave the metal in 7. It was off by a mean 122 K (23% of the absolute temperature; +89 K with its sign) in 11 lowest reported temperatures of growth, most of all on the nitrides, against 79 K for guessing their median. In 11 temperatures of decomposition, many only bounds and none on Cu or Ni, it was off by 264 K (51%; +264 K), or 135 K (26%; +84 K) with graphite, against 66 K. Those figures count as 650 °C the 2 that didn't grow below that, and the 7 that didn't decompose (1 with graphite)."], "members": [{"member": "RuAl(100)", "note": "Any metal from the precursor by itself grows at this compound face's rates, though it would soon cover the face, so such growth may be false. The precursor's carbon has no sink in the model's main runs, so any that stays shuts the face, and limits the growth by assumption. A lack of deposition by the precursor alone, or a window's upper end, is therefore no sign that it's stable. In the other limit, if its carbon can also become graphite with no barrier, which may be too easy, the precursor alone first goes on depositing at 425 °C in rev-vdW-DF2. Only bare C atoms and chains become graphite, so any other fragments can jam the face, and delay that by over 100 K.", "rev-vdW-DF2": 698.0, "r²SCAN+rVV10": 773.0, "optB88-vdW": 698.0, "RPBE": 798.0}, {"member": "RuAl(110)", "note": "Perhaps lower in RPBE. Any metal from the precursor by itself grows at this compound face's rates, though it would soon cover the face, so such growth may be false. The precursor's carbon has no sink in the model's main runs, so any that stays shuts the face, and limits the growth by assumption. A lack of deposition by the precursor alone, or a window's upper end, is therefore no sign that it's stable. In the other limit, if its carbon can also become graphite with no barrier, which may be too easy, the precursor alone first goes on depositing at 150 °C in rev-vdW-DF2. Only bare C atoms and chains become graphite, so any other fragments can jam the face, and delay that by over 100 K.", "rev-vdW-DF2": 423.0, "r²SCAN+rVV10": 473.0, "optB88-vdW": 398.0, "RPBE": 323.0}], "agreement": {"margin": 25.0, "all methods but RPBE": {"on_each_member's_sign": {"agree": 2, "disagree": 0}, "on_each_pair's_order": {"agree": 1, "disagree": 0}}, "all methods": {"on_each_member's_sign": {"agree": 2, "disagree": 0}, "on_each_pair's_order": {"agree": 1, "disagree": 0}}, "r²SCAN+rVV10 against rev-vdW-DF2": {"on_each_member's_sign": {"agree": 2, "disagree": 0}, "on_each_pair's_order": {"agree": 1, "disagree": 0}, "mean_difference": 62.5, "mean_absolute_difference_as_percent_of_the_mean_size": 11.2, "mean_absolute_difference_in_changes_between_members_as_percent_of_their_mean_size": 9.1}, "optB88-vdW against rev-vdW-DF2": {"on_each_member's_sign": {"agree": 2, "disagree": 0}, "on_each_pair's_order": {"agree": 1, "disagree": 0}, "mean_difference": -12.5, "mean_absolute_difference_as_percent_of_the_mean_size": 2.2, "mean_absolute_difference_in_changes_between_members_as_percent_of_their_mean_size": 9.1}, "RPBE against rev-vdW-DF2": {"on_each_member's_sign": {"agree": 2, "disagree": 0}, "on_each_pair's_order": {"agree": 1, "disagree": 0}, "mean_difference": 0.0, "mean_absolute_difference_as_percent_of_the_mean_size": 17.8, "mean_absolute_difference_in_changes_between_members_as_percent_of_their_mean_size": 72.7}}}, {"quantity": "the lowest temperature at which the precursor by itself goes on depositing if its carbon can also become graphite with no barrier, in K", "methods_and_checks": ["Our own mean-field simulations of thermal ALD on one face of the film, every 25 °C from 50 to 650 °C, with rate constants from plane-wave DFT: rev-vdW-DF2's structures and vibrations, and each functional's single points. Doses are 10 Pa of the precursor for 2 s and 100 Pa of each co-reactant for 10 s. optB88-vdW is close kin to rev-vdW-DF2, and RPBE has no dispersion, which can give a molecule a false barrier to landing. The model has only the film's own surface and buries free carbon only where a quantity says so, so it can miss the decomposition that ends a real window. It assumes that by-products never return, so that an uphill cycle can run, that a dose of Si or B limits itself, and that just one layer of a compound film can react in a cycle, and mixes freely. It also assumes that H and a co-reactant's own species don't crowd the precursor's, though in DFT's layers they do. Many windows rest on that, so a note gives rev-vdW-DF2's value with shared crowding where it differs. Each cycle has its own list of steps, whose choice can change a carbon-bearing precursor's growth hundreds of times, and decide whether there is any. A full layer can jam, since a step's products need their whole size in it, which can give a false lack of growth. Growth can be very sensitive to those sizes: making one residue 7% smaller cut one cycle's a hundredfold, and giving fragments that differ only in H their own sizes, in place of one, moved some onsets by over 200 K, in several functionals alike. Growth counts as the film's where it's near its composition, the precursor doesn't go on depositing with its residues, and no one foreign solid stays favoured, with over one atom a nm² of its foreign elements on the face, through all the doses (in unlimited growth, the precursor's) of the last cycle, or of most of the last ones where they swing. One usually is after some dose, so a real film may be impure. Growth doesn't count as self-limited where a longer dose of the precursor, or of a co-reactant with Al or Zn, was found to raise the deposit steeply, to several layers. All four functionals put every checked deposition from a halide, a carbonyl or RuO4 too far uphill, by about half of its enthalpy's mean size, so a lack of growth, or etching, may be false even where they agree. This model missed our pass mark against published processes (70% of each outcome right, and temperatures within 50 K, better than guessing their median and 75% in order). So did an earlier version, whose cases guided its changes. It ran at its own doses, on flat faces, and is fitted to no case, but wasn't built blind to any. Growth counted, self-limited or not, at any temperature that the paper tried, unless one foreign solid stayed favoured. The figures are rev-vdW-DF2's. Its new cases are too few for a pass. Of 6 processes that grew the metal, it grew it in 3, but all of those are just old cases with one more dose. In 6 that grew an oxide or a nitride, it grew no metal, but nothing else either. For 7 precursors, its temperatures of decomposition were a mean 219 K from the published ones (42% of the absolute temperature; +162 K with its sign), or 120 K (23%; +40 K) if their carbon can become graphite, against 85 K for guessing their median. Many of the published ones are only upper bounds, and one is disputed. On the old cases, which are no test of the changes, it grew the metal in 19 of the 24 that did (RPBE in 4, and rev-vdW-DF2 in 2 if every adsorbate crowds every other), and wrongly in 3 of the 11 that didn't. It was off by 78 K (16%; +58 K) in 18 lowest reported temperatures of growth, against 47 K for guessing, and by 267 K (50%; +255 K) in 8 of decomposition, or 126 K (24%; +37 K) with graphite, against 86 K. Temperatures outside 50 to 650 °C count as those ends, and without graphite 9 of the 15 precursors didn't decompose below 650 °C. Most of the processes that grew the metal burn the ligands of Ru, Rh or Ir, and none confirms the model's growth from a chloride, or of a silicide or an aluminide. The model also missed our pass mark on published processes for Co, Cu, Ni, Pt, W and four nitrides, with no silicide or aluminide among them. They were listed beforehand, but the model was then changed after runs on closely related cycles, and a few weren't calculated. In rev-vdW-DF2 it grew the metal in 13 of 15 that did (7 if every adsorbate crowds every other, and 4 in RPBE), though two of those were only a Cu precursor's own decomposition. The count stayed at 13 until more of nitrogen's steps were added, which made it 14, but that came after these results had been seen, so the gain is no test. It grew the metal in just 2 of 12 more that had been set aside as poorer tests. It grew a conducting nitride in 2 of 10 that did, and only from 450 °C. Of 28 that gave an oxide, another nitride or nothing, it wrongly grew the conductor in 11 (4 with that crowding), and nothing in 14. With O₂ or O₃ as the only co-reactant, all 12 processes of Co, Cu, Ni and W really gave oxides, but it gave the metal in 7. It was off by a mean 122 K (23% of the absolute temperature; +89 K with its sign) in 11 lowest reported temperatures of growth, most of all on the nitrides, against 79 K for guessing their median. In 11 temperatures of decomposition, many only bounds and none on Cu or Ni, it was off by 264 K (51%; +264 K), or 135 K (26%; +84 K) with graphite, against 66 K. Those figures count as 650 °C the 2 that didn't grow below that, and the 7 that didn't decompose (1 with graphite)."], "members": [{"member": "RuAl(100)", "note": "Any metal from the precursor by itself grows at this compound face's rates, though it would soon cover the face, so such growth may be false. The precursor's carbon has no sink in the model's main runs, so any that stays shuts the face, and limits the growth by assumption. A lack of deposition by the precursor alone, or a window's upper end, is therefore no sign that it's stable. In the other limit, if its carbon can also become graphite with no barrier, which may be too easy, the precursor alone first goes on depositing at 425 °C in rev-vdW-DF2. Only bare C atoms and chains become graphite, so any other fragments can jam the face, and delay that by over 100 K.", "rev-vdW-DF2": 698.0, "r²SCAN+rVV10": 773.0, "optB88-vdW": 698.0, "RPBE": 798.0}, {"member": "RuAl(110)", "note": "Perhaps lower in RPBE. Any metal from the precursor by itself grows at this compound face's rates, though it would soon cover the face, so such growth may be false. The precursor's carbon has no sink in the model's main runs, so any that stays shuts the face, and limits the growth by assumption. A lack of deposition by the precursor alone, or a window's upper end, is therefore no sign that it's stable. In the other limit, if its carbon can also become graphite with no barrier, which may be too easy, the precursor alone first goes on depositing at 150 °C in rev-vdW-DF2. Only bare C atoms and chains become graphite, so any other fragments can jam the face, and delay that by over 100 K.", "rev-vdW-DF2": 423.0, "r²SCAN+rVV10": 473.0, "optB88-vdW": 398.0, "RPBE": 323.0}], "agreement": {"margin": 25.0, "all methods but RPBE": {"on_each_member's_sign": {"agree": 2, "disagree": 0}, "on_each_pair's_order": {"agree": 1, "disagree": 0}}, "all methods": {"on_each_member's_sign": {"agree": 2, "disagree": 0}, "on_each_pair's_order": {"agree": 1, "disagree": 0}}, "r²SCAN+rVV10 against rev-vdW-DF2": {"on_each_member's_sign": {"agree": 2, "disagree": 0}, "on_each_pair's_order": {"agree": 1, "disagree": 0}, "mean_difference": 62.5, "mean_absolute_difference_as_percent_of_the_mean_size": 11.2, "mean_absolute_difference_in_changes_between_members_as_percent_of_their_mean_size": 9.1}, "optB88-vdW against rev-vdW-DF2": {"on_each_member's_sign": {"agree": 2, "disagree": 0}, "on_each_pair's_order": {"agree": 1, "disagree": 0}, "mean_difference": -12.5, "mean_absolute_difference_as_percent_of_the_mean_size": 2.2, "mean_absolute_difference_in_changes_between_members_as_percent_of_their_mean_size": 9.1}, "RPBE against rev-vdW-DF2": {"on_each_member's_sign": {"agree": 2, "disagree": 0}, "on_each_pair's_order": {"agree": 1, "disagree": 0}, "mean_difference": 0.0, "mean_absolute_difference_as_percent_of_the_mean_size": 17.8, "mean_absolute_difference_in_changes_between_members_as_percent_of_their_mean_size": 72.7}}}, {"quantity": "the width of the film's window of self-limited growth up to 400 °C, in K (25 for each temperature in it)", "methods_and_checks": ["Our own mean-field simulations of thermal ALD on one face of the film, every 25 °C from 50 to 650 °C, with rate constants from plane-wave DFT: rev-vdW-DF2's structures and vibrations, and each functional's single points. Doses are 10 Pa of the precursor for 2 s and 100 Pa of each co-reactant for 10 s. optB88-vdW is close kin to rev-vdW-DF2, and RPBE has no dispersion, which can give a molecule a false barrier to landing. The model has only the film's own surface and buries free carbon only where a quantity says so, so it can miss the decomposition that ends a real window. It assumes that by-products never return, so that an uphill cycle can run, that a dose of Si or B limits itself, and that just one layer of a compound film can react in a cycle, and mixes freely. It also assumes that H and a co-reactant's own species don't crowd the precursor's, though in DFT's layers they do. Many windows rest on that, so a note gives rev-vdW-DF2's value with shared crowding where it differs. Each cycle has its own list of steps, whose choice can change a carbon-bearing precursor's growth hundreds of times, and decide whether there is any. A full layer can jam, since a step's products need their whole size in it, which can give a false lack of growth. Growth can be very sensitive to those sizes: making one residue 7% smaller cut one cycle's a hundredfold, and giving fragments that differ only in H their own sizes, in place of one, moved some onsets by over 200 K, in several functionals alike. Growth counts as the film's where it's near its composition, the precursor doesn't go on depositing with its residues, and no one foreign solid stays favoured, with over one atom a nm² of its foreign elements on the face, through all the doses (in unlimited growth, the precursor's) of the last cycle, or of most of the last ones where they swing. One usually is after some dose, so a real film may be impure. Growth doesn't count as self-limited where a longer dose of the precursor, or of a co-reactant with Al or Zn, was found to raise the deposit steeply, to several layers. All four functionals put every checked deposition from a halide, a carbonyl or RuO4 too far uphill, by about half of its enthalpy's mean size, so a lack of growth, or etching, may be false even where they agree. This model missed our pass mark against published processes (70% of each outcome right, and temperatures within 50 K, better than guessing their median and 75% in order). So did an earlier version, whose cases guided its changes. It ran at its own doses, on flat faces, and is fitted to no case, but wasn't built blind to any. Growth counted, self-limited or not, at any temperature that the paper tried, unless one foreign solid stayed favoured. The figures are rev-vdW-DF2's. Its new cases are too few for a pass. Of 6 processes that grew the metal, it grew it in 3, but all of those are just old cases with one more dose. In 6 that grew an oxide or a nitride, it grew no metal, but nothing else either. For 7 precursors, its temperatures of decomposition were a mean 219 K from the published ones (42% of the absolute temperature; +162 K with its sign), or 120 K (23%; +40 K) if their carbon can become graphite, against 85 K for guessing their median. Many of the published ones are only upper bounds, and one is disputed. On the old cases, which are no test of the changes, it grew the metal in 19 of the 24 that did (RPBE in 4, and rev-vdW-DF2 in 2 if every adsorbate crowds every other), and wrongly in 3 of the 11 that didn't. It was off by 78 K (16%; +58 K) in 18 lowest reported temperatures of growth, against 47 K for guessing, and by 267 K (50%; +255 K) in 8 of decomposition, or 126 K (24%; +37 K) with graphite, against 86 K. Temperatures outside 50 to 650 °C count as those ends, and without graphite 9 of the 15 precursors didn't decompose below 650 °C. Most of the processes that grew the metal burn the ligands of Ru, Rh or Ir, and none confirms the model's growth from a chloride, or of a silicide or an aluminide. The model also missed our pass mark on published processes for Co, Cu, Ni, Pt, W and four nitrides, with no silicide or aluminide among them. They were listed beforehand, but the model was then changed after runs on closely related cycles, and a few weren't calculated. In rev-vdW-DF2 it grew the metal in 13 of 15 that did (7 if every adsorbate crowds every other, and 4 in RPBE), though two of those were only a Cu precursor's own decomposition. The count stayed at 13 until more of nitrogen's steps were added, which made it 14, but that came after these results had been seen, so the gain is no test. It grew the metal in just 2 of 12 more that had been set aside as poorer tests. It grew a conducting nitride in 2 of 10 that did, and only from 450 °C. Of 28 that gave an oxide, another nitride or nothing, it wrongly grew the conductor in 11 (4 with that crowding), and nothing in 14. With O₂ or O₃ as the only co-reactant, all 12 processes of Co, Cu, Ni and W really gave oxides, but it gave the metal in 7. It was off by a mean 122 K (23% of the absolute temperature; +89 K with its sign) in 11 lowest reported temperatures of growth, most of all on the nitrides, against 79 K for guessing their median. In 11 temperatures of decomposition, many only bounds and none on Cu or Ni, it was off by 264 K (51%; +264 K), or 135 K (26%; +84 K) with graphite, against 66 K. Those figures count as 650 °C the 2 that didn't grow below that, and the 7 that didn't decompose (1 with graphite)."], "members": [{"member": "RuAl(100)", "note": "Any metal from the precursor by itself grows at this compound face's rates, though it would soon cover the face, so such growth may be false. The precursor's carbon has no sink in the model's main runs, so any that stays shuts the face, and limits the growth by assumption. A lack of deposition by the precursor alone, or a window's upper end, is therefore no sign that it's stable. In the other limit, if its carbon can also become graphite with no barrier, which may be too easy, the precursor alone first goes on depositing at 425 °C in rev-vdW-DF2. Only bare C atoms and chains become graphite, so any other fragments can jam the face, and delay that by over 100 K.", "rev-vdW-DF2": 0.0, "r²SCAN+rVV10": 0.0, "optB88-vdW": 0.0, "RPBE": 0.0}, {"member": "RuAl(110)", "note": "Any metal from the precursor by itself grows at this compound face's rates, though it would soon cover the face, so such growth may be false. The precursor's carbon has no sink in the model's main runs, so any that stays shuts the face, and limits the growth by assumption. A lack of deposition by the precursor alone, or a window's upper end, is therefore no sign that it's stable. In the other limit, if its carbon can also become graphite with no barrier, which may be too easy, the precursor alone first goes on depositing at 150 °C in rev-vdW-DF2. Only bare C atoms and chains become graphite, so any other fragments can jam the face, and delay that by over 100 K.", "rev-vdW-DF2": 0.0, "r²SCAN+rVV10": 0.0, "optB88-vdW": 0.0, "RPBE": 0.0}], "agreement": {"margin": 25.0, "all methods but RPBE": {"on_each_member's_sign": {"agree": 0, "disagree": 0, "too_close_to_tell": 2}, "on_each_pair's_order": {"agree": 0, "disagree": 0, "too_close_to_tell": 1}}, "all methods": {"on_each_member's_sign": {"agree": 0, "disagree": 0, "too_close_to_tell": 2}, "on_each_pair's_order": {"agree": 0, "disagree": 0, "too_close_to_tell": 1}}, "r²SCAN+rVV10 against rev-vdW-DF2": {"on_each_member's_sign": {"agree": 0, "disagree": 0, "too_close_to_tell": 2}, "on_each_pair's_order": {"agree": 0, "disagree": 0, "too_close_to_tell": 1}, "mean_difference": 0.0, "mean_absolute_difference_as_percent_of_the_mean_size": null, "mean_absolute_difference_in_changes_between_members_as_percent_of_their_mean_size": null}, "optB88-vdW against rev-vdW-DF2": {"on_each_member's_sign": {"agree": 0, "disagree": 0, "too_close_to_tell": 2}, "on_each_pair's_order": {"agree": 0, "disagree": 0, "too_close_to_tell": 1}, "mean_difference": 0.0, "mean_absolute_difference_as_percent_of_the_mean_size": null, "mean_absolute_difference_in_changes_between_members_as_percent_of_their_mean_size": null}, "RPBE against rev-vdW-DF2": {"on_each_member's_sign": {"agree": 0, "disagree": 0, "too_close_to_tell": 2}, "on_each_pair's_order": {"agree": 0, "disagree": 0, "too_close_to_tell": 1}, "mean_difference": 0.0, "mean_absolute_difference_as_percent_of_the_mean_size": null, "mean_absolute_difference_in_changes_between_members_as_percent_of_their_mean_size": null}}}]}